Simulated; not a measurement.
{"series": "Pairs of N on a site of O with a defect on a site of In in crystalline InGaZnO4 with Ga and Zn ordered, at the charge 0", "what_changes": "the partner", "about": "These values are gathered from the members' own records, and the series may have further members that aren't given here. A pair of members is compared in the methods that have both. The methods disagree on it if two put it in opposite orders, each by more than any stated margin, and it's otherwise too close to tell if one is within that margin. Signs are counted likewise. A percentage is null where the mean size is within the margin. Agreement between methods doesn't show that they're right.", "quantities": [{"quantity": "the relaxation volume, in Å³", "methods_and_checks": ["Plane-wave PAW DFT, from supercells' stresses, with each method on its own lattice. Against measurements, and as a share of their mean size, HSE06 missed the volumes of 12 dopants in Si, Ge, GaAs and diamond by 20% on average, the pressure shifts of 16 levels in Si, Ge, GaAs and InP by 19%, and the traceless dipoles of 6 defects in Si and diamond by 26%, with every clear sign right. Most of those levels' shifts are largely the band's own. No other host was checked, and so no oxide or nitride."], "members": [{"member": "Sn on a site of In", "HSE06": -0.1, "DD-r²SCAN": -0.2, "r²SCAN": -0.1}, {"member": "a vacancy of In", "HSE06": 9.0, "DD-r²SCAN": 7.1, "r²SCAN": 5.8}], "agreement": {"margin": 0.7, "all methods": {"on_each_member's_sign": {"agree": 1, "disagree": 0, "too_close_to_tell": 1}, "on_each_pair's_order": {"agree": 1, "disagree": 0}}, "DD-r²SCAN against HSE06": {"on_each_member's_sign": {"agree": 1, "disagree": 0, "too_close_to_tell": 1}, "on_each_pair's_order": {"agree": 1, "disagree": 0}, "mean_difference": -1.0, "mean_absolute_difference_as_percent_of_the_mean_size": 22.0, "mean_absolute_difference_in_changes_between_members_as_percent_of_their_mean_size": 19.8}, "r²SCAN against HSE06": {"on_each_member's_sign": {"agree": 1, "disagree": 0, "too_close_to_tell": 1}, "on_each_pair's_order": {"agree": 1, "disagree": 0}, "mean_difference": -1.6, "mean_absolute_difference_as_percent_of_the_mean_size": 35.2, "mean_absolute_difference_in_changes_between_members_as_percent_of_their_mean_size": 35.2}}}]}